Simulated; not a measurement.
{"title": "Diffusion of Na through RhSi, as an interstitial", "series": ["Guests in RhSi, between the sites", "Na in silicides, between the sites"], "method": "Plane-wave PAW DFT in our DFT code, in a neutral periodic cell of the ideal crystal, of fixed size, at 0 K, with no zero-point energy or spin–orbit coupling. The learned potential PET-OMat-S 1.0 proposed starting structures, and gives none of the values. r²SCAN relaxed them with quicker settings: a 2×2×2 k-mesh, a smearing of 0.2 eV, coarser grids, larger cores for a host's late metals, and plane waves that fade out around 390 eV. r²SCAN's energies are single points at those structures, on a 6×6×5 mesh (interpolated from a coarser one) with that cutoff at 450 eV and a search for lower electronic and magnetic states, and are extrapolated from a smearing of 0.1 eV to none. PBEsol, RPBE and optB86b-vdW gave single points on the coarse mesh, with spin only where r²SCAN has moments and with those structures stretched to each one's own lattice, and take r²SCAN's correction for the mesh.", "search": "The potential found 15 forms and tried 66 paths between them. r²SCAN then made 21 relaxations, screened the saddles that could matter by single points, and made 12 climbing-image elastic bands, from bent starts. No saddle's vibrations were calculated. The search lets the guest push out a host atom that stays near, but adds no other defect to the ideal crystal. This is diffusion through the perfect lattice, while in a real film grain boundaries are often much faster.", "definitions": "The migration barrier is the highest saddle of the lowest path found on which the guest can travel without end, over the defect's lowest form. The highest saddle over the guest's own element is the solution energy plus the barrier. The guest comes from body-centred cubic Na. A relaxation volume is by how much the defect would swell the crystal at a fixed shape (which the bulk modulus also assumes), and directions are on the conventional cell's three axes.", "known_errors": "Interstitials' barriers in compounds haven't been checked against measurements. In tests, a final mesh 1.6 times as dense moved 9 barriers by 0.01 eV on average (0.4% of their size, and 0.03 eV at most), and 21 vacancies' formation energies by 0.03 eV on average (1.4% of their size, and 0.13 eV at most). Cells of twice the size moved 14 barriers by 0.09 eV on average (3.0% of their size, and 0.39 eV at most), and 12 vacancies' formation energies by 0.07 eV on average (2.3% of their size, and 0.29 eV at most). VASP in our DFT code's place moved 7 barriers by 0.01 eV on average (0.3% of their size, and 0.02 eV at most), and 4 vacancies' formation energies by 0.01 eV on average (0.3% of their size, and 0.02 eV at most). The search can miss a lower path or form. Of 53 routes that a test searched again, twice as hard and with other potentials, 4 ended with a saddle or a resting form over 0.1 eV lower, and 2 with one that much higher, by up to 23% of the barrier. ", "host": {"name": "RhSi", "structure": "MnP type", "space_group": "Pnma (62)", "r²SCAN lattice constants, Å": [5.545, 3.092, 6.376], "r²SCAN bulk modulus, GPa": 218, "supercell": "96 sites, at least 11.26 Å from their images", "formation energy, eV per atom": {"r²SCAN": -0.85, "PBEsol": -0.88, "RPBE": -0.79, "optB86b-vdW": -0.78}, "r²SCAN mean Bader charges, e": {"Rh": -0.81, "Si": 0.81}, "r²SCAN chemical potentials, in eV from the pure elements'": {"Rh-rich": {"Rh": 0.0, "Si": -1.69}, "Si-rich": {"Rh": -1.69, "Si": 0.0}}}, "values": {"migration barrier, eV": {"r²SCAN": 1.16, "PBEsol": 1.05, "RPBE": 1.11, "optB86b-vdW": 0.96}, "solution energy, eV": {"r²SCAN": 4.39, "PBEsol": 4.66, "RPBE": 4.39, "optB86b-vdW": 4.35}, "highest saddle over the guest's own element, eV": {"r²SCAN": 5.55, "PBEsol": 5.71, "RPBE": 5.5, "optB86b-vdW": 5.3}, "directions": "That barrier is for travel along [0 1 0] or any equivalent.", "migration barrier within the (1 0 0) plane or any equivalent, eV": {"r²SCAN": 1.36, "PBEsol": 1.34, "RPBE": 1.32, "optB86b-vdW": 1.22}, "migration barrier in all three dimensions, eV": {"r²SCAN": 1.44, "PBEsol": 1.67, "RPBE": 1.36, "optB86b-vdW": 1.59}, "with the guest never resting on a host atom's site": {"lowest such form over the lowest of all, eV": {"r²SCAN": 0.15, "PBEsol": 0.24, "RPBE": 0.19, "optB86b-vdW": 0.2}, "migration barrier from that form, eV": {"r²SCAN": 1.22, "PBEsol": 1.1, "RPBE": 1.13, "optB86b-vdW": 1.02}}, "agreement": "r²SCAN, PBEsol, RPBE and optB86b-vdW put the migration barrier from 0.96 to 1.16 eV, a spread of 17% of r²SCAN's value."}, "rates": {"about": "Each is log₁₀ of a rate in s⁻¹, as ν exp(−E/kT) with that functional's energy. ν is 5.8 THz, the frequency in a sine-shaped well of the limiting hop's r²SCAN height, length and mass. That leaves out the entropy and the number of equivalent hops, which can add two or more decades, and an error of 0.1 eV is 0.75 decades at 400 °C.", "one interstitial's passages over the highest saddle": {"100 °C": {"r²SCAN": -2.9, "PBEsol": -1.4, "RPBE": -2.3, "optB86b-vdW": -0.1}, "400 °C": {"r²SCAN": 4.1, "PBEsol": 4.9, "RPBE": 4.4, "optB86b-vdW": 5.6}, "800 °C": {"r²SCAN": 7.3, "PBEsol": 7.8, "RPBE": 7.5, "optB86b-vdW": 8.3}}}, "the lowest form, in r²SCAN": {"form": "The guest is on a site of Si, 0.4 Å from its centre. An atom of Si (2.4 Å from the guest) lies off the sites, 2.29 Å from an atom of Rh.", "guest's nearest atoms' distances, Å": {"Si": [2.39, 2.69, 2.69], "Rh": [2.4, 2.43, 2.76, 2.76, 2.93, 2.93]}, "guest's Bader charge, e": 0.75, "guest's Bader volume, Å³": 6.4, "guest's moment, μB": 0.0, "relaxation volume, Å³": 19.7, "atoms around the guest (x y z from it, Å)": "Si 0.19 0.00 -2.38; Rh 1.86 0.00 1.51; Rh -1.22 0.00 2.10; Si -2.19 1.52 0.33; Si -2.19 -1.52 0.33; Rh 1.63 1.69 -1.45; Rh 1.63 -1.69 -1.45; Rh -1.17 1.81 -1.98; Rh -1.17 -1.81 -1.98; Si -0.09 3.11 -0.36; Si -0.09 -3.11 -0.36; Si 0.60 1.49 2.88; Si 0.60 -1.49 2.88"}, "the highest saddle, in r²SCAN": {"on a hop in which": "an atom of Si moves 1.88 Å and the guest moves 1.72 Å", "guest's nearest atoms' distances, Å": {"Si": [2.34, 2.36, 2.4, 2.52], "Rh": [2.35, 2.47, 2.48, 2.48, 2.6, 2.93]}, "guest's Bader charge, e": 0.7, "guest's Bader volume, Å³": 5.3, "guest's moment, μB": 0.0, "relaxation volume, Å³": 19.2, "atoms around the guest (x y z from it, Å)": "Si -0.39 -1.48 1.77; Rh 1.51 -1.62 -0.77; Si -0.41 2.07 1.05; Si 0.42 0.17 -2.35; Rh -1.47 -1.47 -1.35; Rh 1.42 1.91 -0.69; Rh 1.40 0.33 2.03; Si -2.50 0.17 0.26; Rh -1.41 1.80 -1.25; Rh -1.39 0.44 2.54; Si 3.08 0.19 0.24"}, "path": {"about": "Energies here are r²SCAN's with the quicker settings, over form A, which is the lowest with the final ones. These hops can be repeated without end, and each round advances the guest by 3.09 Å along [0 1 0] on average.", "forms": {"A": {"energy, eV": 0.0, "form": "The guest is on a site of Si, 0.4 Å from its centre. An atom of Si (2.4 Å from the guest) lies off the sites, 2.29 Å from an atom of Rh."}, "B": {"energy, eV": 1.0, "form": "The guest lies off the sites, 1.93 Å from the nearest."}}, "hops": [{"from": "A", "to": "B", "in which": "an atom of Si moves 1.88 Å and the guest moves 1.72 Å", "top, eV": 1.17}, {"from": "B", "to": "A", "in which": "an atom of Si moves 1.88 Å and the guest moves 1.72 Å", "top, eV": 1.17}]}, "run_times": ["r²SCAN relaxation of the perfect supercell, in our DFT code (96 atoms): 36 s on 16 vCPUs (AMD EPYC).", "r²SCAN single points at the full cutoff, on the fine mesh with a search for lower electronic states, and on the coarse mesh, in our DFT code, 7 runs (96 to 97 atoms): 26 to 65 s each on one H100.", "single points in PBEsol, RPBE, optB86b-vdW, in our DFT code, 2 runs (96 to 97 atoms): 8 to 29 s each on one H100.", "relaxations of a reference crystal or molecule in each functional, in our DFT code, 8 runs (1 to 8 atoms): 6 to 69 s each on 8 vCPUs (AMD EPYC).", "a search for forms and paths with the learned potential PET-OMat-S 1.0, which only proposes structures (97 atoms): 470 s on 8 vCPUs (Intel Xeon).", "a stretch of the search for the lowest path, which is many r²SCAN relaxations and elastic bands, in our DFT code (97 atoms): 192 s on one H100."]}